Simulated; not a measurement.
{"series": "Ordered monolayers: R = octadecyl; R–OH → RO* + ½ H₂", "what_changes": "the face", "about": "These values are gathered from the members' own records, and the series may have further members that aren't given here. A pair of members is compared in the methods that have both. The methods disagree on it if two put it in opposite orders, each by more than any stated margin, and it's otherwise too close to tell if one is within that margin. Signs are counted likewise. A percentage is null where the mean size is within the margin. Agreement between methods doesn't show that they're right.", "quantities": [{"quantity": "the energy of the equation, per molecule, in eV"}, {"quantity": "the change of work function, in eV", "methods_and_checks": ["Plane-wave PAW DFT in VASP 6.6.1, at 0 K with no vibrations. rev-vdW-DF2 relaxed the structures, and r²SCAN+rVV10, optB88-vdW and BEEF-vdW are single points on those. Each member's value is that of its density nearest to close packing, of up to three, leaving out any so crowded that a sparser layer is over 0.1 eV lower per molecule and lower even per area, and if possible any with an unbound molecule. Its note gives that density, which also moves its values. These calculations missed our marks against measured monolayers, as their changes of work function are off by 69 to 87%, mostly too negative, and their energies are unchecked. A second, harder search of 55 random layers found a packing over 0.1 eV lower for 3 of them, by up to 0.3 eV (16%). It moved their changes of work function, which depend strongly on the packing, by about 0.14 eV (12%) on average, and by up to 1.6 eV."], "members": [{"member": "bare Al(111)", "note": "At 4.84 molecules per nm². This slab is thin: in single points with six more planes, three layers bound 0.05 to 0.14 eV (3 to 4%) more weakly, and their changes of work function were up to 0.1 eV (8%) more negative.", "rev-vdW-DF2": -1.68, "r²SCAN+rVV10": -1.77, "optB88-vdW": -1.65, "BEEF-vdW": -1.64}, {"member": "bare Au(111)", "note": "At 4.58 molecules per nm².", "rev-vdW-DF2": -0.93, "r²SCAN+rVV10": -0.79, "optB88-vdW": -0.94, "BEEF-vdW": -0.7}, {"member": "bare Co(0001)", "note": "At 4.76 molecules per nm².", "rev-vdW-DF2": -2.1, "r²SCAN+rVV10": -2.11, "optB88-vdW": -2.06, "BEEF-vdW": -1.94}, {"member": "bare Cu(100)", "note": "At 4.51 molecules per nm².", "rev-vdW-DF2": -1.52, "r²SCAN+rVV10": -1.52, "optB88-vdW": -1.49, "BEEF-vdW": -1.35}, {"member": "bare Cu(111)", "note": "At 4.55 molecules per nm².", "rev-vdW-DF2": -1.64, "r²SCAN+rVV10": -1.67, "optB88-vdW": -1.6, "BEEF-vdW": -1.5}, {"member": "bare Ir(111)", "note": "At 4.49 molecules per nm². ", "rev-vdW-DF2": -1.72, "r²SCAN+rVV10": -1.65, "optB88-vdW": -1.66, "BEEF-vdW": -1.55}, {"member": "bare Mo(110)", "note": "At 4.77 molecules per nm².", "rev-vdW-DF2": -2.11, "r²SCAN+rVV10": -2.21, "optB88-vdW": -2.09, "BEEF-vdW": -2.01}, {"member": "bare NiAl(110)", "note": "At 4.33 molecules per nm².", "rev-vdW-DF2": -1.92, "r²SCAN+rVV10": -2.02, "optB88-vdW": -1.9, "BEEF-vdW": -1.86}, {"member": "bare Pt(111)", "note": "At 5.00 molecules per nm².", "rev-vdW-DF2": -1.34, "r²SCAN+rVV10": -1.26, "optB88-vdW": -1.26, "BEEF-vdW": -1.12}, {"member": "bare Rh(111)", "note": "At 4.60 molecules per nm².", "rev-vdW-DF2": -1.47, "r²SCAN+rVV10": -1.38, "optB88-vdW": -1.4, "BEEF-vdW": -1.27}, {"member": "bare Ru(0001)", "note": "At 4.54 molecules per nm².", "rev-vdW-DF2": -1.85, "r²SCAN+rVV10": -1.81, "optB88-vdW": -1.8, "BEEF-vdW": -1.67}, {"member": "bare RuAl(110)", "note": "At 5.32 molecules per nm².", "rev-vdW-DF2": -2.2, "r²SCAN+rVV10": -2.25, "optB88-vdW": -2.18, "BEEF-vdW": -2.12}, {"member": "bare Ta(110)", "note": "At 4.35 molecules per nm².", "rev-vdW-DF2": -2.39, "r²SCAN+rVV10": -2.54, "optB88-vdW": -2.37, "BEEF-vdW": -2.34}, {"member": "bare TiN(100)", "note": "At 4.48 molecules per nm².", "rev-vdW-DF2": 0.07, "r²SCAN+rVV10": 0.28, "optB88-vdW": 0.12, "BEEF-vdW": 0.21}, {"member": "bare W(110)", "note": "At 4.72 molecules per nm².", "rev-vdW-DF2": -2.38, "r²SCAN+rVV10": -2.49, "optB88-vdW": -2.36, "BEEF-vdW": -2.32}], "agreement": {"margin": 0.3, "all methods": {"on_each_member's_sign": {"agree": 14, "disagree": 0, "too_close_to_tell": 1}, "on_each_pair's_order": {"agree": 68, "disagree": 0, "too_close_to_tell": 37}}, "r²SCAN+rVV10 against rev-vdW-DF2": {"on_each_member's_sign": {"agree": 14, "disagree": 0, "too_close_to_tell": 1}, "on_each_pair's_order": {"agree": 69, "disagree": 0, "too_close_to_tell": 36}, "mean_difference": -0.000667, "mean_absolute_difference_as_percent_of_the_mean_size": 5.0, "mean_absolute_difference_in_changes_between_members_as_percent_of_their_mean_size": 18.1}, "optB88-vdW against rev-vdW-DF2": {"on_each_member's_sign": {"agree": 14, "disagree": 0, "too_close_to_tell": 1}, "on_each_pair's_order": {"agree": 70, "disagree": 0, "too_close_to_tell": 35}, "mean_difference": 0.036, "mean_absolute_difference_as_percent_of_the_mean_size": 2.2, "mean_absolute_difference_in_changes_between_members_as_percent_of_their_mean_size": 3.9}, "BEEF-vdW against rev-vdW-DF2": {"on_each_member's_sign": {"agree": 14, "disagree": 0, "too_close_to_tell": 1}, "on_each_pair's_order": {"agree": 69, "disagree": 0, "too_close_to_tell": 36}, "mean_difference": 0.133, "mean_absolute_difference_as_percent_of_the_mean_size": 7.9, "mean_absolute_difference_in_changes_between_members_as_percent_of_their_mean_size": 11.2}}}]}